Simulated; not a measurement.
{"material": "Fd-3m MgAl₂O₄(111) on Cm AlGa₃N₄(010) [wurtzite (11-20)]", "family": "junctions of semiconductors and insulators", "design": {"substrate": "AlGa3N4", "film": "MgAl2O4", "fit": 1}, "method": "One abrupt interface between two stoichiometric slabs in vacuum, at 0 K, with the film strained to the substrate. Indices are on the axes of each space group's standard setting. Each crystal was relaxed beforehand in r²SCAN+rVV10 in VASP. The learned potential PET-MAD ranked its faces and endings, and with D3 chose the arrangement, and but for magnetic metals and some other magnets set the film's thinning and inner displacements and each slab's far face, which DFT holds as they are. r²SCAN+rVV10 in our DFT code (PAW, 480 eV, dipole correction) relaxed up to 6 Å on each side of the interface, and the same atoms of each slab alone, for up to three pairs of endings. The values are those of the pair with the highest work of separation less the cost of its two cuts, which is the potential's less what the bare slabs gain in DFT. Band edges are those of the unstrained bulk crystals in HSE06, plus any spin–orbit shift from r²SCAN in VASP, lined up by the atoms' potentials in each slab's middle, and followed to the interface along any field there.", "check_against_measurements": {"summary": "The valence offsets were compared with published measurements on 103 pairs, whatever face was measured, and the conduction offsets on 40, many of them derived from measured gaps. They were 0.91 and 0.93 eV off (root mean square). Half of the valence offsets were within 0.38 eV, but 19 missed by over 1 eV, and the worst by 3.9 eV. Sorted afterwards, those with a face that is said to be made neutral by a partly filled plane, or with a warning of a field, did no better than predicting no change, and those with a gap of over 6 eV were about 1.2 eV off. The work and the dipole are unchecked. About a fifth of the library was added after this comparison: most of its magnets, ordered alloys and semimetals, every crystal of over 24 atoms, and those with Pr, Nd or a noble gas.", "properties": {"valence offset": {"bar": "missed, with a mean error in a change of 0.92 eV, against a bar of 0.35 and 1.76 for predicting no change", "least_change_taken_as_resolved": "0.95 eV"}, "conduction offset": {"bar": "missed, with a mean error in a change of 0.70 eV, against a bar of 0.35 and 1.42 for predicting no change", "least_change_taken_as_resolved": "0.95 eV"}}}, "known_limit": "Our DFT code often warns that a k-mesh, which is shifted off Γ, lacks the crystal's symmetry. For 107 bulk crystals with that warning, the HSE06 gaps were within 0.1 eV of VASP's. Its effect on the slabs is untested.", "warnings": ["AlGa₃N₄ is a small ordered cell, which stands for a crystal whose mixed atoms are usually disordered. Its gap and band edges may differ from a random one's by a few tenths of an eV.", "Nothing tests how far the two crystals would react in time, or whether this interface could be grown. Other faces, endings or oxygen contents can give very different values."], "caution": "Some of these results are doubtful; see the notes after them.", "substrate": {"formula": "AlGa3N4", "space_group": "Cm", "lattice_lengths_A": [11.642, 3.161, 5.475], "face": "(010)", "cells_in_the_ending": 1, "outer_planes_before_relaxing": "AlGa₃N₄, AlGa₃N₄ at 1.6 Å", "on_the_relaxed_bare_face": "each element's outermost atom lies at a depth of 0.0 Å for N, 0.2 Å for Ga and 0.3 Å for Al", "hse06_gap_eV": 3.73, "r2scan_rvv10_gap_without_spin_orbit_coupling_eV": 2.87, "spin_orbit_coupling_included": true, "bare_ionisation_energy_eV": 6.68, "bare_electron_affinity_eV": 2.95}, "film": {"formula": "MgAl2O4", "space_group": "Fd-3m", "lattice_lengths_A": [8.062, 8.062, 8.062], "face": "(111)", "cells_in_the_ending": 2, "outer_planes_before_relaxing": "Al, Mg₂ at 0.6 Å, O₈ at 1.3 Å, Al₆ at 2.3 Å", "on_the_relaxed_bare_face": "each element's outermost atom lies at a depth of 0.0 Å for Al, 0.3 Å for Mg and 0.6 Å for O", "note": "The lattice lengths are the unstrained crystal's, and the bare levels the strained film's.", "hse06_gap_eV": 7.27, "r2scan_rvv10_gap_without_spin_orbit_coupling_eV": 6.22, "spin_orbit_coupling_included": false, "bare_ionisation_energy_eV": 5.4, "bare_electron_affinity_eV": -1.87}, "fit": "2 cells of MgAl₂O₄(111) on 1 of AlGa₃N₄(010), with [1-10] along [001], in 56.3 Å² and 208 atoms; the film is strained by +4.1% and −4.0% in the plane and +0.1% along its normal", "values": {"valence_offset_eV": -1.45, "conduction_offset_eV": 2.09, "work_of_separation_J_per_m2": 2.21, "shortest_distance_across_A": 1.87, "interface_dipole_eV": -2.73, "alignment": "straddling (type I), with the lower conduction edge in AlGa₃N₄ and the higher valence edge in AlGa₃N₄"}, "standard_errors": {"valence_offset_eV": 0.1, "conduction_offset_eV": 0.1, "interface_dipole_eV": 0.1}, "definitions": {"valence_offset_eV": "The film's valence edge less the substrate's.", "conduction_offset_eV": "The film's conduction edge less the substrate's.", "work_of_separation_J_per_m2": "The energy to part the interface into two relaxed slabs, with the film still strained.", "shortest_distance_across_A": "The shortest distance between an atom of the substrate and one of the film.", "interface_dipole_eV": "How far joining raises the film's levels against the substrate's, from where a common vacuum level puts them.", "standard_errors": "Rough allowances for tied endings, a field in a slab, charge in r²SCAN's bands or a semimetal's gap on the k-mesh. They aren't statistical, and leave out the method's own error."}, "search": ["the learned potential PET-MAD, with D3's dispersion, relaxed 32 placings, and has a work of separation of 2.18 J/m² for this one", "AlGa₃N₄ ends, before relaxing and in one cell of its face, in AlGa₃N₄, AlGa₃N₄ at 1.6 Å", "MgAl₂O₄(111) is made neutral by a partly filled outer plane, and ends, before relaxing and in 2 cells of its face, in Al, Mg₂ at 0.6 Å, O₈ at 1.3 Å, Al₆ at 2.3 Å", "AlGa₃N₄'s indices are on its ordered cell's axes, and its (010) is the (11-20) face of its parent wurtzite"], "other_endings": [], "bonding": "shortest distance across 1.87 Å (Al–N, the film's atom first); contacts within 1.17 times their covalent radii and 0.7 Å of both atoms' shortest: Al–N 1.8 per nm² at 1.87 Å, O–Al 5.3 per nm² at 1.90–1.96 Å, Mg–N 3.6 per nm² at 2.16–2.20 Å, Mg–Ga 1.8 per nm² at 2.83 Å", "structure": {"cell_A": [[5.475, 0.0, 0.0], [0.001, 10.274, 0.0], [0.0, 0.0, 50.4]], "symbols": "Ga Ga Ga Al N N N N Ga Ga Ga Al N N N N Ga Ga Ga Al N N N N Ga Ga Ga Al N N N N Ga Ga Ga Al N N N N Ga Ga Ga Al N N N N Ga Ga Ga Al N N N N Ga Ga Ga Al N N N N Ga Ga Ga Al N N N N Ga Ga Ga Al N N N N Ga Ga Ga Al N N N N Ga Ga Ga Al N N N N Al Mg Mg O O O O O O O O Al Al Al Al Al Al O O O O O O O O Mg Mg Al Al Mg Mg O O O O O O O O Al Al Al Al Al Al O O O O O O O O Mg Mg Al Al Mg Mg O O O O O O O O Al Al Al Al Al Al O O O O O O O O Mg Mg Al Al Mg Mg O O O O O O O O Al Al Al Al Al Al O O O O O O O O Mg Mg Al", "substrate_atoms": 96, "positions_from_the_learned_potential_A": [[2.54, 5.03, 6.88], [1.08, 2.45, 6.89], [2.56, 10.17, 6.88], [1.09, 7.61, 6.91], [2.76, 3.22, 6.74], [0.88, 0.65, 6.63], [2.71, 8.36, 6.69], [0.9, 5.85, 6.67], [5.45, 0.0, 8.2], [3.67, 7.72, 8.21], [5.46, 5.15, 8.2], [3.66, 2.59, 8.23], [0.04, 8.32, 8.26], [3.65, 5.78, 8.24], [5.44, 3.2, 8.25], [3.65, 0.69, 8.24], [2.73, 5.14, 9.85], [0.92, 2.58, 9.86], [2.74, 0.01, 9.86], [0.92, 7.72, 9.86], [2.78, 3.17, 9.84], [0.9, 0.63, 9.82], [2.71, 8.34, 9.83], [0.91, 5.81, 9.82], [5.48, 10.27, 11.41], [3.65, 7.72, 11.41], [0.01, 5.16, 11.41], [3.65, 2.59, 11.41], [0.04, 8.31, 11.41], [3.65, 5.77, 11.41], [5.44, 3.21, 11.41], [3.66, 0.69, 11.41], [2.74, 5.14, 12.99], [0.91, 2.58, 12.99], [2.75, 0.02, 12.99], [0.92, 7.72, 12.99], [2.78, 3.17, 12.99], [0.91, 0.64, 12.99], [2.7, 8.34, 12.99], [0.92, 5.83, 12.99], [5.48, 10.27, 14.57], [3.65, 7.72, 14.57], [0.01, 5.16, 14.57], [3.65, 2.59, 14.57], [0.04, 8.31, 14.57], [3.65, 5.77, 14.57], [5.44, 3.21, 14.57], [3.66, 0.69, 14.57], [2.74, 5.14, 16.16], [0.91, 2.58, 16.16], [2.75, 0.02, 16.16], [0.92, 7.72, 16.16], [2.78, 3.17, 16.16], [0.91, 0.64, 16.16], [2.7, 8.34, 16.16], [0.92, 5.83, 16.16], [5.48, 10.27, 17.74], [3.65, 7.72, 17.74], [0.01, 5.16, 17.74], [3.65, 2.59, 17.74], [0.04, 8.31, 17.74], [3.65, 5.77, 17.74], [5.44, 3.21, 17.74], [3.66, 0.69, 17.74], [2.72, 5.12, 19.3], [0.91, 2.6, 19.34], [2.77, 0.04, 19.33], [0.93, 7.72, 19.3], [2.77, 3.17, 19.29], [0.93, 0.65, 19.32], [2.71, 8.36, 19.31], [0.91, 5.83, 19.31], [0.04, 0.02, 20.87], [3.67, 7.73, 20.83], [5.41, 5.13, 20.83], [3.61, 2.59, 20.92], [0.07, 8.32, 20.9], [3.59, 5.8, 20.87], [5.4, 3.19, 20.92], [3.7, 0.67, 20.94], [2.58, 5.04, 22.41], [0.9, 2.6, 22.57], [2.87, 0.14, 22.61], [1.0, 7.66, 22.4], [2.67, 3.18, 22.37], [1.01, 0.63, 22.5], [2.75, 8.39, 22.48], [0.78, 5.79, 22.47], [5.45, 10.15, 23.81], [3.84, 7.48, 23.7], [5.04, 4.89, 23.71], [4.24, 2.28, 25.41], [0.15, 8.22, 24.01], [3.44, 5.75, 23.99], [0.06, 3.2, 24.23], [3.8, 0.54, 24.29], [3.93, 5.48, 43.77], [3.93, 8.89, 43.41], [1.2, 3.54, 43.25], [5.34, 9.77, 42.69], [3.93, 7.01, 42.99], [2.52, 9.77, 42.7], [2.64, 4.7, 42.97], [1.19, 1.82, 42.77], [5.22, 4.69, 42.97], [3.93, 2.1, 42.69], [1.19, 7.21, 42.67], [5.36, 6.47, 41.66], [3.93, 3.65, 41.72], [2.51, 6.47, 41.66], [2.56, 1.12, 41.86], [1.19, 8.97, 41.82], [5.3, 1.12, 41.86], [3.93, 5.54, 40.89], [1.19, 0.32, 40.74], [2.46, 7.98, 40.59], [3.93, 0.69, 40.56], [5.4, 7.98, 40.59], [5.18, 2.95, 40.6], [1.19, 5.74, 40.57], [2.68, 2.95, 40.61], [3.93, 9.11, 40.02], [1.19, 3.89, 39.94], [3.93, 2.18, 39.43], [1.19, 7.36, 39.36], [3.93, 5.6, 38.88], [1.19, 0.48, 38.85], [5.42, 6.64, 38.15], [3.93, 3.75, 38.18], [2.44, 6.64, 38.15], [2.68, 1.5, 38.15], [1.19, 8.89, 38.18], [5.18, 1.5, 38.15], [3.93, 9.13, 38.04], [1.19, 3.99, 38.04], [5.3, 3.11, 37.06], [3.93, 0.54, 37.06], [2.56, 3.11, 37.06], [2.56, 8.25, 37.06], [1.19, 5.68, 37.06], [5.3, 8.25, 37.06], [3.93, 2.23, 36.08], [1.19, 7.36, 36.08], [2.44, 4.72, 35.97], [3.93, 7.61, 35.93], [5.42, 4.72, 35.97], [5.18, 9.85, 35.97], [1.19, 2.47, 35.93], [2.68, 9.86, 35.97], [3.93, 5.74, 35.32], [1.19, 0.6, 35.32], [3.93, 9.1, 34.73], [1.19, 3.97, 34.73], [3.93, 2.19, 34.14], [1.19, 7.33, 34.14], [5.42, 3.22, 33.49], [3.93, 0.32, 33.52], [2.44, 3.21, 33.49], [2.69, 8.35, 33.49], [1.19, 5.46, 33.52], [5.18, 8.35, 33.49], [3.93, 5.71, 33.38], [1.19, 0.57, 33.38], [5.3, 9.96, 32.4], [3.93, 7.39, 32.4], [2.56, 9.96, 32.4], [2.56, 4.82, 32.4], [1.19, 2.25, 32.4], [5.3, 4.82, 32.4], [3.93, 9.08, 31.42], [1.19, 3.94, 31.42], [2.44, 1.29, 31.31], [3.93, 4.18, 31.28], [5.42, 1.29, 31.31], [5.17, 6.43, 31.31], [1.19, 9.32, 31.28], [2.68, 6.43, 31.31], [3.92, 2.33, 30.66], [1.19, 7.46, 30.61], [3.9, 5.72, 30.07], [1.22, 0.59, 30.09], [3.94, 9.13, 29.49], [1.17, 4.0, 29.48], [5.43, 10.2, 28.9], [3.86, 7.28, 28.9], [2.46, 10.14, 28.82], [2.63, 5.01, 28.78], [1.26, 2.13, 28.93], [5.17, 5.07, 28.86], [3.91, 2.47, 28.74], [1.18, 7.52, 28.63], [5.2, 6.64, 27.78], [3.97, 4.13, 27.66], [2.53, 6.59, 27.69], [2.59, 1.55, 27.73], [1.13, 9.33, 27.74], [5.37, 1.58, 27.83], [3.91, 5.82, 26.8], [1.23, 0.67, 26.79], [2.31, 8.33, 26.43], [4.05, 0.97, 26.78], [5.22, 8.41, 26.75], [5.34, 3.17, 26.82], [1.08, 6.06, 26.44], [2.86, 3.13, 26.4], [3.72, 9.56, 26.02], [1.28, 4.04, 25.81], [0.89, 7.65, 25.62]], "relaxed_positions_A": [[2.54, 5.03, 6.88], [1.08, 2.45, 6.89], [2.56, 10.17, 6.88], [1.09, 7.61, 6.91], [2.76, 3.22, 6.74], [0.88, 0.65, 6.63], [2.71, 8.36, 6.69], [0.9, 5.85, 6.67], [5.45, 0.0, 8.2], [3.67, 7.72, 8.21], [5.46, 5.15, 8.2], [3.66, 2.59, 8.23], [0.04, 8.32, 8.26], [3.65, 5.78, 8.24], [5.44, 3.2, 8.25], [3.65, 0.69, 8.24], [2.73, 5.14, 9.85], [0.92, 2.58, 9.86], [2.74, 0.01, 9.86], [0.92, 7.72, 9.86], [2.78, 3.17, 9.84], [0.9, 0.63, 9.82], [2.71, 8.34, 9.83], [0.91, 5.81, 9.82], [5.48, 10.27, 11.41], [3.65, 7.72, 11.41], [0.01, 5.16, 11.41], [3.65, 2.59, 11.41], [0.04, 8.31, 11.41], [3.65, 5.77, 11.41], [5.44, 3.21, 11.41], [3.66, 0.69, 11.41], [2.74, 5.14, 12.99], [0.91, 2.58, 12.99], [2.75, 0.02, 12.99], [0.92, 7.72, 12.99], [2.78, 3.17, 12.99], [0.91, 0.64, 12.99], [2.7, 8.34, 12.99], [0.92, 5.83, 12.99], [5.48, 10.27, 14.57], [3.65, 7.72, 14.57], [0.01, 5.16, 14.57], [3.65, 2.59, 14.57], [0.04, 8.31, 14.57], [3.65, 5.77, 14.57], [5.44, 3.21, 14.57], [3.66, 0.69, 14.57], [2.74, 5.14, 16.16], [0.91, 2.58, 16.16], [2.75, 0.02, 16.16], [0.92, 7.72, 16.16], [2.78, 3.17, 16.16], [0.91, 0.64, 16.16], [2.7, 8.34, 16.16], [0.92, 5.83, 16.16], [5.48, 10.27, 17.74], [3.65, 7.72, 17.74], [0.01, 5.16, 17.74], [3.65, 2.59, 17.74], [0.04, 8.31, 17.74], [3.65, 5.77, 17.74], [5.44, 3.21, 17.74], [3.66, 0.69, 17.74], [2.72, 5.12, 19.3], [0.9, 2.59, 19.34], [2.77, 0.04, 19.34], [0.93, 7.73, 19.3], [2.77, 3.17, 19.29], [0.93, 0.64, 19.32], [2.71, 8.36, 19.31], [0.91, 5.83, 19.31], [0.05, 0.02, 20.89], [3.68, 7.73, 20.84], [5.42, 5.13, 20.84], [3.62, 2.59, 20.92], [0.07, 8.33, 20.89], [3.6, 5.8, 20.87], [5.4, 3.19, 20.92], [3.7, 0.68, 20.94], [2.59, 5.06, 22.42], [0.9, 2.6, 22.58], [2.88, 0.14, 22.62], [1.0, 7.67, 22.4], [2.66, 3.2, 22.35], [1.02, 0.64, 22.51], [2.75, 8.4, 22.48], [0.79, 5.8, 22.47], [5.49, 10.18, 23.88], [3.84, 7.51, 23.73], [5.06, 4.9, 23.73], [4.22, 2.28, 25.44], [0.15, 8.23, 24.01], [3.46, 5.76, 23.98], [0.04, 3.2, 24.23], [3.81, 0.54, 24.29], [3.92, 5.47, 43.79], [3.91, 8.89, 43.43], [1.18, 3.54, 43.27], [5.32, 9.77, 42.71], [3.91, 7.01, 43.01], [2.51, 9.77, 42.71], [2.63, 4.69, 42.99], [1.17, 1.82, 42.79], [5.2, 4.69, 42.99], [3.91, 2.09, 42.71], [1.18, 7.21, 42.68], [5.34, 6.47, 41.68], [3.91, 3.65, 41.74], [2.49, 6.47, 41.68], [2.55, 1.11, 41.88], [1.18, 8.96, 41.84], [5.28, 1.11, 41.88], [3.92, 5.53, 40.91], [1.18, 0.32, 40.76], [2.45, 7.97, 40.6], [3.91, 0.68, 40.58], [5.38, 7.97, 40.6], [5.16, 2.94, 40.62], [1.18, 5.74, 40.58], [2.66, 2.95, 40.62], [3.91, 9.1, 40.03], [1.18, 3.89, 39.96], [3.91, 2.18, 39.44], [1.18, 7.36, 39.38], [3.92, 5.59, 38.89], [1.18, 0.48, 38.87], [5.41, 6.64, 38.17], [3.91, 3.74, 38.2], [2.42, 6.63, 38.17], [2.67, 1.5, 38.17], [1.17, 8.88, 38.2], [5.16, 1.5, 38.17], [3.91, 9.13, 38.06], [1.17, 3.99, 38.06], [5.28, 3.11, 37.08], [3.91, 0.54, 37.08], [2.54, 3.1, 37.08], [2.54, 8.24, 37.08], [1.18, 5.67, 37.08], [5.28, 8.24, 37.08], [3.91, 2.22, 36.1], [1.18, 7.36, 36.1], [2.42, 4.71, 35.99], [3.91, 7.6, 35.95], [5.4, 4.71, 35.99], [5.16, 9.85, 35.99], [1.18, 2.47, 35.95], [2.67, 9.85, 35.99], [3.91, 5.73, 35.33], [1.17, 0.59, 35.33], [3.91, 9.1, 34.75], [1.18, 3.96, 34.75], [3.91, 2.19, 34.16], [1.18, 7.33, 34.16], [5.41, 3.21, 33.51], [3.91, 0.32, 33.54], [2.42, 3.21, 33.51], [2.67, 8.35, 33.51], [1.17, 5.46, 33.54], [5.16, 8.35, 33.51], [3.91, 5.7, 33.4], [1.17, 0.56, 33.4], [5.28, 9.96, 32.42], [3.91, 7.39, 32.42], [2.55, 9.95, 32.42], [2.54, 4.82, 32.42], [1.17, 2.25, 32.42], [5.28, 4.82, 32.42], [3.91, 9.07, 31.44], [1.18, 3.93, 31.44], [2.42, 1.29, 31.33], [3.91, 4.18, 31.29], [5.4, 1.29, 31.33], [5.16, 6.42, 31.33], [1.18, 9.31, 31.29], [2.67, 6.43, 31.33], [3.91, 2.33, 30.68], [1.18, 7.45, 30.63], [3.89, 5.71, 30.1], [1.2, 0.58, 30.11], [3.92, 9.13, 29.51], [1.16, 3.99, 29.51], [5.41, 10.19, 28.9], [3.84, 7.27, 28.91], [2.44, 10.13, 28.82], [2.62, 5.01, 28.79], [1.24, 2.13, 28.93], [5.16, 5.06, 28.87], [3.89, 2.46, 28.75], [1.16, 7.51, 28.63], [5.19, 6.62, 27.8], [3.95, 4.12, 27.69], [2.52, 6.58, 27.7], [2.57, 1.54, 27.74], [1.12, 9.31, 27.75], [5.35, 1.57, 27.85], [3.9, 5.8, 26.81], [1.21, 0.66, 26.78], [2.3, 8.31, 26.44], [4.02, 0.96, 26.78], [5.2, 8.4, 26.76], [5.31, 3.16, 26.82], [1.07, 6.05, 26.45], [2.83, 3.12, 26.42], [3.71, 9.55, 26.04], [1.25, 4.04, 25.86], [0.88, 7.64, 25.64]], "largest_force_eV_per_A": 0.03}, "notes_on_the_results": {"warnings": ["The slab of MgAl₂O₄ carries a field, by which its levels are put 0.67 eV lower at the interface than in its middle. The values are less sure for that.", "Alone, the slab of MgAl₂O₄ has states deep in its gap, as a face that isn't fully reconstructed does. Its bare levels, the dipole and the work may therefore be far from a real surface's, and so may the line-up where the crystals hardly bond.", "The joined cell has rearranged, moving an atom of Al in AlGa₃N₄ by 1.5 Å, and another search could end elsewhere."]}, "run_times": ["structure search with the learned potential PET-MAD and D3 (208 atoms): 936 s on 16 vCPUs (AMD EPYC).", "r²SCAN+rVV10 potentials and edges of a bulk crystal in our DFT code, 2 runs (8 to 14 atoms): 4 to 8 s each on 16 vCPUs (AMD EPYC, Intel Xeon).", "HSE06 band edges of a bulk crystal in our DFT code, 2 runs (8 to 14 atoms): 11 to 14 s each on 16 vCPUs (Intel Xeon).", "r²SCAN+rVV10 relaxation of a slab in our DFT code, 3 runs (96 to 208 atoms): 68 to 1,352 s each on 16 vCPUs (AMD EPYC, Intel Xeon).", "r²SCAN+rVV10 single point of a slab in our DFT code, 3 runs (96 to 208 atoms): 35 to 135 s each on 16 vCPUs (AMD EPYC)."]}